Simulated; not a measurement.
{"material": "R-3m YOF(0001) on I-42d CuAlS₂(101)", "family": "junctions of semiconductors and insulators", "design": {"substrate": "CuAlS2", "film": "YOF", "fit": 1}, "method": "One abrupt interface between two stoichiometric slabs in vacuum, at 0 K, with the film strained to the substrate. Indices are on the axes of each space group's standard setting. Each crystal was relaxed beforehand in r²SCAN+rVV10 in VASP. The learned potential PET-MAD ranked its faces and endings, and with D3 chose the arrangement, and but for magnetic metals and some other magnets set the film's thinning and inner displacements and each slab's far face, which DFT holds as they are. r²SCAN+rVV10 in our DFT code (PAW, 480 eV, dipole correction) relaxed up to 6 Å on each side of the interface, and the same atoms of each slab alone, for up to three pairs of endings. The values are those of the pair with the highest work of separation less the cost of its two cuts, which is the potential's less what the bare slabs gain in DFT. Band edges are those of the unstrained bulk crystals in HSE06, plus any spin–orbit shift from r²SCAN in VASP, lined up by the atoms' potentials in each slab's middle, and followed to the interface along any field there.", "check_against_measurements": {"summary": "The valence offsets were compared with published measurements on 103 pairs, whatever face was measured, and the conduction offsets on 40, many of them derived from measured gaps. They were 0.91 and 0.93 eV off (root mean square). Half of the valence offsets were within 0.38 eV, but 19 missed by over 1 eV, and the worst by 3.9 eV. Sorted afterwards, those with a face that is said to be made neutral by a partly filled plane, or with a warning of a field, did no better than predicting no change, and those with a gap of over 6 eV were about 1.2 eV off. The work and the dipole are unchecked. About a fifth of the library was added after this comparison: most of its magnets, ordered alloys and semimetals, every crystal of over 24 atoms, and those with Pr, Nd or a noble gas.", "properties": {"valence offset": {"bar": "missed, with a mean error in a change of 0.92 eV, against a bar of 0.35 and 1.76 for predicting no change", "least_change_taken_as_resolved": "0.95 eV"}, "conduction offset": {"bar": "missed, with a mean error in a change of 0.70 eV, against a bar of 0.35 and 1.42 for predicting no change", "least_change_taken_as_resolved": "0.95 eV"}}}, "known_limit": "Our DFT code often warns that a k-mesh, which is shifted off Γ, lacks the crystal's symmetry. For 107 bulk crystals with that warning, the HSE06 gaps were within 0.1 eV of VASP's. Its effect on the slabs is untested.", "warnings": ["Nothing tests how far the two crystals would react in time, or whether this interface could be grown. Other faces, endings or oxygen contents can give very different values."], "caution": "Some of these results are doubtful; see the notes after them.", "substrate": {"formula": "CuAlS2", "space_group": "I-42d", "lattice_lengths_A": [5.277, 5.277, 10.446], "face": "(101)", "cells_in_the_ending": 1, "outer_planes_before_relaxing": "S, Al at 0.6 Å, S at 1.1 Å, Al at 1.7 Å", "on_the_relaxed_bare_face": "each element's outermost atom lies at a depth of 0.0 Å for S, 1.2 Å for Al and 2.8 Å for Cu", "hse06_gap_eV": 3.14, "r2scan_rvv10_gap_without_spin_orbit_coupling_eV": 2.24, "spin_orbit_coupling_included": true, "bare_ionisation_energy_eV": 6.51, "bare_electron_affinity_eV": 3.37}, "film": {"formula": "YOF", "space_group": "R-3m", "lattice_lengths_A": [3.786, 3.786, 18.832], "face": "(0001)", "cells_in_the_ending": 1, "outer_planes_before_relaxing": "F, Y at 1.0 Å, O at 1.6 Å", "on_the_relaxed_bare_face": "each element's outermost atom lies at a depth of 0.0 Å for F, 1.1 Å for Y and 1.8 Å for O", "note": "The lattice lengths are the unstrained crystal's, and the bare levels the strained film's.", "hse06_gap_eV": 6.66, "r2scan_rvv10_gap_without_spin_orbit_coupling_eV": 5.47, "spin_orbit_coupling_included": true, "bare_ionisation_energy_eV": 7.71, "bare_electron_affinity_eV": 1.05}, "fit": "8 cells of YOF(0001) on 3 of CuAlS₂(101), with [10-10] along [11-1], in 92.6 Å² and 240 atoms; the film is strained by −2.1% and −4.7% in the plane and +3.6% along its normal", "values": {"valence_offset_eV": -2.73, "conduction_offset_eV": 0.8, "work_of_separation_J_per_m2": 0.48, "shortest_distance_across_A": 1.7, "interface_dipole_eV": -1.53, "alignment": "straddling (type I), with the lower conduction edge in CuAlS₂ and the higher valence edge in CuAlS₂"}, "standard_errors": {}, "definitions": {"valence_offset_eV": "The film's valence edge less the substrate's.", "conduction_offset_eV": "The film's conduction edge less the substrate's.", "work_of_separation_J_per_m2": "The energy to part the interface into two relaxed slabs, with the film still strained.", "shortest_distance_across_A": "The shortest distance between an atom of the substrate and one of the film.", "interface_dipole_eV": "How far joining raises the film's levels against the substrate's, from where a common vacuum level puts them."}, "search": ["the learned potential PET-MAD, with D3's dispersion, relaxed 32 placings of 2 pairs of endings, and has a work of separation of 0.56 J/m² for this one", "CuAlS₂ ends, before relaxing and in one cell of its face, in S, Al at 0.6 Å, S at 1.1 Å, Al at 1.7 Å", "YOF ends, before relaxing and in one cell of its face, in F, Y at 1.0 Å, O at 1.6 Å"], "other_endings": ["in the same DFT with CuAlS₂ ending in Cu, S at 0.6 Å, Cu at 1.2 Å, S at 1.8 Å, which ranks 0.26 J/m² behind: valence offset −1.62 eV, conduction offset +1.91 eV, dipole −0.15 eV and work of separation 0.23 J/m², with a bare ionisation energy of 6.24 eV for CuAlS₂ and F–Cu nearest across (its joined cell's furthest atom, of Cu, moved 0.95 Å)"], "bonding": "shortest distance across 1.70 Å (F–Al, the film's atom first); contacts within 1.17 times their covalent radii and 0.7 Å of both atoms' shortest: F–Al 2.2 per nm² at 1.70–1.75 Å, Y–S 3.2 per nm² at 2.92–3.22 Å", "structure": {"cell_A": [[-2.639, 5.852, 0.0], [-13.193, -5.852, 0.0], [0.0, 0.0, 51.2]], "symbols": "Cu S Cu S Al S Al S Cu S Cu S Al S Al S Cu S Cu S Al S Al S Cu S Cu S Al S Al S Cu S Cu S Al S Al S Cu S Cu S Al S Al S Cu S Cu S Al S Al S Cu S Cu S Al S Al S Cu S Cu S Al S Al S Cu S Cu S Al S Al S Cu S Cu S Al S Al S Cu S Cu S Al S Al S F Y O O Y F F Y O O Y F F Y O O Y F F Y O O Y F F Y O O Y F F Y O O Y F F Y O O Y F F Y O O Y F F Y O O Y F F Y O O Y F F Y O O Y F F Y O O Y F F Y O O Y F F Y O O Y F F Y O O Y F F Y O O Y F F Y O O Y F F Y O O Y F F Y O O Y F F Y O O Y F F Y O O Y F F Y O O Y F F Y O O Y F F Y O O Y F", "substrate_atoms": 96, "positions_from_the_learned_potential_A": [[-5.37, 2.68, 7.24], [-4.29, -1.87, 6.63], [-2.96, -0.6, 7.87], [-9.12, 1.53, 8.17], [-7.83, 3.39, 8.57], [-3.89, 5.11, 9.28], [-5.29, 1.06, 9.87], [-6.61, 2.8, 10.42], [-5.28, 4.57, 11.03], [-9.27, 0.47, 11.62], [-7.92, 2.23, 12.21], [-3.96, 4.01, 12.83], [-5.28, -0.1, 13.39], [-6.56, 1.66, 13.98], [-5.28, 3.42, 14.57], [-3.96, -0.68, 15.12], [-7.92, 1.09, 15.74], [-3.99, 2.85, 16.33], [-5.28, -1.24, 16.92], [-6.6, 0.54, 17.54], [-5.28, 2.28, 18.1], [-6.56, 4.04, 18.69], [-2.64, -0.06, 19.26], [-9.24, 1.69, 19.86], [-7.9, 3.46, 20.5], [-3.97, 5.25, 20.99], [-5.12, 1.09, 21.77], [-6.53, 2.85, 22.26], [-5.2, 4.62, 22.81], [-9.25, 0.56, 23.54], [-7.98, 2.35, 23.94], [-3.59, 4.11, 24.23], [-13.29, -3.17, 7.24], [-14.85, -1.87, 6.63], [-13.52, -0.6, 7.87], [-3.85, 1.53, 8.17], [-2.55, 3.39, 8.57], [-11.8, -0.74, 9.28], [-13.2, -4.79, 9.87], [-1.33, 2.8, 10.42], [-13.19, -1.28, 11.03], [-3.99, 0.47, 11.62], [-2.64, 2.23, 12.21], [-11.87, -1.84, 12.83], [-2.64, 5.75, 13.39], [-1.28, 1.66, 13.98], [-13.19, -2.43, 14.57], [-14.51, -0.68, 15.12], [-2.64, 1.09, 15.74], [-11.91, -3.0, 16.33], [-2.64, 4.61, 16.92], [-1.32, 0.54, 17.54], [-13.19, -3.57, 18.1], [-14.48, -1.81, 18.69], [-13.17, -0.06, 19.31], [-3.98, 1.66, 19.84], [-2.69, 3.44, 20.45], [-11.93, -0.56, 21.12], [-13.04, -4.81, 21.57], [-14.33, -2.97, 22.01], [-13.33, -1.08, 22.88], [-3.86, 0.44, 23.56], [-2.9, 2.36, 23.2], [-12.29, -1.87, 24.68], [-8.01, -3.17, 7.24], [-9.57, -1.87, 6.63], [-8.24, -0.6, 7.87], [-11.76, -4.33, 8.17], [-10.47, -2.46, 8.57], [-6.53, -0.74, 9.28], [-10.56, 1.06, 9.87], [-9.25, -3.05, 10.42], [-7.92, -1.28, 11.03], [-14.55, 0.47, 11.62], [-10.55, -3.62, 12.21], [-6.6, -1.84, 12.83], [-10.55, -0.1, 13.39], [-11.84, 1.66, 13.98], [-7.92, -2.43, 14.57], [-9.24, -0.68, 15.12], [-13.19, 1.09, 15.74], [-9.27, 2.85, 16.33], [-10.55, -1.24, 16.92], [-11.87, 0.54, 17.54], [-10.55, 2.28, 18.1], [-9.2, -1.81, 18.69], [-7.9, -0.05, 19.32], [-11.82, -4.13, 19.78], [-10.61, -2.3, 20.44], [-6.61, -0.61, 21.08], [-10.52, 1.18, 21.75], [-9.26, -2.86, 22.19], [-7.93, -1.15, 22.89], [-11.91, -5.18, 23.48], [-10.77, -3.28, 23.81], [-6.51, -1.73, 24.49], [-12.77, -0.69, 44.57], [-11.56, 1.0, 43.44], [-10.68, -0.93, 42.82], [-11.56, 0.98, 41.12], [-7.72, -3.14, 40.51], [-12.77, -0.71, 39.4], [-11.0, -4.63, 38.03], [-12.76, -0.72, 36.93], [-11.56, 1.0, 36.32], [-12.76, -0.73, 34.6], [-11.56, 0.99, 33.99], [-10.68, -0.95, 32.89], [-11.56, 0.95, 31.5], [-7.68, -3.18, 30.43], [-12.8, -0.69, 29.75], [-11.04, -4.55, 27.99], [-12.82, -0.66, 27.45], [-11.45, 0.84, 26.48], [-2.88, 3.7, 44.57], [-14.86, -0.46, 43.44], [-13.98, -2.39, 42.82], [-14.86, -0.48, 41.12], [-11.01, -4.61, 40.51], [-2.87, 3.68, 39.4], [-1.11, -0.24, 38.03], [-2.87, 3.67, 36.93], [-14.86, -0.46, 36.32], [-2.87, 3.66, 34.6], [-14.86, -0.47, 33.99], [-13.98, -2.42, 32.89], [-14.84, -0.49, 31.49], [-11.0, -4.63, 30.4], [-2.83, 3.67, 29.78], [-1.11, -0.29, 28.12], [-2.86, 3.65, 27.44], [-14.88, -0.47, 26.39], [-13.1, -4.35, 44.57], [-11.89, -2.66, 43.44], [-11.01, -4.59, 42.82], [-11.89, -2.67, 41.12], [-10.68, -0.95, 40.51], [-13.1, -4.37, 39.4], [-13.97, -2.43, 38.03], [-13.09, -4.38, 36.93], [-11.89, -2.66, 36.32], [-13.09, -4.39, 34.6], [-11.89, -2.66, 33.99], [-11.01, -4.61, 32.89], [-11.89, -2.69, 31.47], [-10.7, -1.03, 30.41], [-13.1, -4.38, 29.77], [-13.91, -2.48, 27.98], [-13.16, -4.46, 27.48], [-9.8, -3.26, 25.2], [-6.17, 2.24, 44.57], [-4.96, 3.92, 43.44], [-4.09, 1.99, 42.82], [-4.96, 3.91, 41.12], [-1.12, -0.22, 40.51], [-6.17, 2.22, 39.4], [-4.41, -1.7, 38.03], [-6.17, 2.2, 36.93], [-4.96, 3.93, 36.32], [-6.17, 2.2, 34.6], [-4.96, 3.92, 33.99], [-4.08, 1.97, 32.89], [-4.94, 3.89, 31.5], [-1.1, -0.27, 30.42], [-6.15, 2.21, 29.83], [-4.49, -1.78, 28.06], [-6.09, 2.2, 27.55], [-5.04, 3.9, 26.53], [-3.21, 0.04, 44.57], [-1.99, 1.73, 43.44], [-1.12, -0.2, 42.82], [-1.99, 1.72, 41.12], [-13.98, -2.41, 40.51], [-3.2, 0.02, 39.4], [-4.08, 1.95, 38.03], [-3.2, 0.01, 36.93], [-1.99, 1.73, 36.32], [-3.2, 0.0, 34.6], [-1.99, 1.72, 33.99], [-1.11, -0.22, 32.89], [-1.97, 1.69, 31.49], [-13.97, -2.44, 30.38], [-3.21, -0.02, 29.8], [-4.02, 1.93, 28.14], [-3.22, -0.03, 27.51], [-2.0, 1.64, 26.3], [-9.47, 0.77, 44.57], [-8.26, 2.46, 43.44], [-7.38, 0.53, 42.82], [-8.26, 2.45, 41.12], [-4.42, -1.68, 40.51], [-9.47, 0.75, 39.4], [-7.71, -3.17, 38.03], [-9.47, 0.74, 36.93], [-8.26, 2.46, 36.32], [-9.47, 0.73, 34.6], [-8.26, 2.46, 33.99], [-7.38, 0.51, 32.89], [-8.26, 2.42, 31.5], [-4.43, -1.72, 30.41], [-9.51, 0.69, 29.8], [-7.53, -3.2, 28.0], [-9.53, 0.59, 27.56], [-7.22, 2.06, 25.47], [-6.5, -1.42, 44.57], [-5.29, 0.27, 43.44], [-4.42, -1.66, 42.82], [-5.29, 0.25, 41.12], [-4.09, 1.98, 40.51], [-6.5, -1.44, 39.4], [-7.38, 0.49, 38.03], [-6.5, -1.45, 36.93], [-5.29, 0.27, 36.32], [-6.5, -1.46, 34.6], [-5.29, 0.26, 33.99], [-4.41, -1.68, 32.89], [-5.28, 0.23, 31.51], [-4.05, 1.94, 30.43], [-6.53, -1.42, 29.8], [-7.41, 0.55, 28.1], [-6.53, -1.33, 27.45], [-5.23, 0.31, 26.45], [-9.8, -2.88, 44.57], [-8.59, -1.2, 43.44], [-7.71, -3.13, 42.82], [-8.59, -1.21, 41.12], [-7.39, 0.51, 40.51], [-9.8, -2.9, 39.4], [-10.67, -0.97, 38.03], [-9.8, -2.92, 36.93], [-8.59, -1.19, 36.32], [-9.8, -2.92, 34.6], [-8.59, -1.2, 33.99], [-7.71, -3.15, 32.89], [-8.6, -1.23, 31.5], [-7.38, 0.49, 30.44], [-9.72, -2.95, 29.79], [-10.75, -1.16, 28.07], [-9.63, -2.96, 27.47], [-8.63, -1.15, 26.46]], "relaxed_positions_A": [[-5.37, 2.68, 7.24], [-4.29, -1.87, 6.63], [-2.96, -0.6, 7.87], [-9.12, 1.53, 8.17], [-7.83, 3.39, 8.57], [-3.89, 5.11, 9.28], [-5.29, 1.06, 9.87], [-6.61, 2.8, 10.42], [-5.28, 4.57, 11.03], [-9.27, 0.47, 11.62], [-7.92, 2.23, 12.21], [-3.96, 4.01, 12.83], [-5.28, -0.1, 13.39], [-6.56, 1.66, 13.98], [-5.28, 3.42, 14.57], [-3.96, -0.68, 15.12], [-7.92, 1.09, 15.74], [-3.99, 2.85, 16.33], [-5.28, -1.24, 16.92], [-6.6, 0.54, 17.54], [-5.28, 2.28, 18.1], [-6.56, 4.04, 18.69], [-2.64, -0.06, 19.25], [-9.25, 1.69, 19.87], [-7.89, 3.45, 20.5], [-3.98, 5.23, 21.0], [-5.16, 1.07, 21.76], [-6.53, 2.85, 22.27], [-5.2, 4.62, 22.81], [-9.25, 0.54, 23.55], [-7.98, 2.33, 23.93], [-3.6, 4.08, 24.26], [-13.29, -3.17, 7.24], [-14.85, -1.87, 6.63], [-13.52, -0.6, 7.87], [-3.85, 1.53, 8.17], [-2.55, 3.39, 8.57], [-11.8, -0.74, 9.28], [-13.2, -4.79, 9.87], [-1.33, 2.8, 10.42], [-13.19, -1.28, 11.03], [-3.99, 0.47, 11.62], [-2.64, 2.23, 12.21], [-11.87, -1.84, 12.83], [-2.64, 5.75, 13.39], [-1.28, 1.66, 13.98], [-13.19, -2.43, 14.57], [-14.51, -0.68, 15.12], [-2.64, 1.09, 15.74], [-11.91, -3.0, 16.33], [-2.64, 4.61, 16.92], [-1.32, 0.54, 17.54], [-13.19, -3.57, 18.1], [-14.48, -1.81, 18.69], [-13.16, -0.06, 19.3], [-3.98, 1.66, 19.85], [-2.66, 3.44, 20.44], [-11.94, -0.58, 21.13], [-13.07, -4.82, 21.58], [-14.34, -2.97, 22.03], [-13.34, -1.08, 22.88], [-3.87, 0.42, 23.57], [-2.91, 2.35, 23.19], [-12.29, -1.87, 24.7], [-8.01, -3.17, 7.24], [-9.57, -1.87, 6.63], [-8.24, -0.6, 7.87], [-11.76, -4.33, 8.17], [-10.47, -2.46, 8.57], [-6.53, -0.74, 9.28], [-10.56, 1.06, 9.87], [-9.25, -3.05, 10.42], [-7.92, -1.28, 11.03], [-14.55, 0.47, 11.62], [-10.55, -3.62, 12.21], [-6.6, -1.84, 12.83], [-10.55, -0.1, 13.39], [-11.84, 1.66, 13.98], [-7.92, -2.43, 14.57], [-9.24, -0.68, 15.12], [-13.19, 1.09, 15.74], [-9.27, 2.85, 16.33], [-10.55, -1.24, 16.92], [-11.87, 0.54, 17.54], [-10.55, 2.28, 18.1], [-9.2, -1.81, 18.69], [-7.9, -0.05, 19.31], [-11.83, -4.14, 19.8], [-10.61, -2.31, 20.43], [-6.62, -0.63, 21.09], [-10.54, 1.16, 21.74], [-9.26, -2.86, 22.2], [-7.94, -1.15, 22.88], [-11.92, -5.17, 23.5], [-10.77, -3.28, 23.79], [-6.54, -1.78, 24.52], [-12.79, -0.67, 44.52], [-11.58, 1.02, 43.38], [-10.71, -0.91, 42.76], [-11.58, 1.0, 41.07], [-7.74, -3.12, 40.46], [-12.79, -0.69, 39.34], [-11.03, -4.61, 37.98], [-12.79, -0.7, 36.88], [-11.58, 1.02, 36.27], [-12.79, -0.71, 34.55], [-11.58, 1.01, 33.94], [-10.7, -0.93, 32.84], [-11.58, 0.96, 31.47], [-7.7, -3.17, 30.37], [-12.82, -0.67, 29.71], [-11.06, -4.53, 27.97], [-12.84, -0.65, 27.4], [-11.48, 0.87, 26.49], [-2.9, 3.72, 44.52], [-14.88, -0.45, 43.38], [-14.0, -2.38, 42.76], [-14.88, -0.46, 41.07], [-11.04, -4.59, 40.46], [-2.9, 3.7, 39.34], [-1.13, -0.22, 37.98], [-2.89, 3.68, 36.88], [-14.88, -0.44, 36.27], [-2.89, 3.68, 34.55], [-14.88, -0.45, 33.94], [-14.0, -2.4, 32.84], [-14.86, -0.47, 31.46], [-11.03, -4.61, 30.35], [-2.86, 3.69, 29.74], [-1.13, -0.27, 28.08], [-2.89, 3.66, 27.37], [-14.89, -0.47, 26.4], [-13.12, -4.33, 44.52], [-11.91, -2.64, 43.38], [-11.04, -4.57, 42.76], [-11.91, -2.66, 41.07], [-10.71, -0.93, 40.46], [-13.12, -4.35, 39.34], [-14.0, -2.42, 37.98], [-13.12, -4.36, 36.88], [-11.91, -2.64, 36.27], [-13.12, -4.37, 34.55], [-11.91, -2.65, 33.94], [-11.03, -4.59, 32.84], [-11.91, -2.67, 31.44], [-10.72, -1.01, 30.35], [-13.12, -4.37, 29.73], [-13.94, -2.47, 27.97], [-13.18, -4.44, 27.42], [-9.82, -3.25, 25.21], [-6.2, 2.25, 44.52], [-4.99, 3.94, 43.38], [-4.11, 2.01, 42.76], [-4.99, 3.93, 41.07], [-1.14, -0.2, 40.46], [-6.19, 2.24, 39.34], [-4.43, -1.69, 37.98], [-6.19, 2.22, 36.88], [-4.99, 3.94, 36.27], [-6.19, 2.21, 34.55], [-4.98, 3.94, 33.94], [-4.11, 1.99, 32.84], [-4.96, 3.91, 31.47], [-1.12, -0.25, 30.37], [-6.17, 2.22, 29.8], [-4.52, -1.77, 28.05], [-6.11, 2.21, 27.51], [-5.07, 3.92, 26.54], [-3.23, 0.06, 44.52], [-2.02, 1.75, 43.38], [-1.14, -0.18, 42.76], [-2.02, 1.73, 41.07], [-14.01, -2.39, 40.46], [-3.23, 0.04, 39.34], [-4.1, 1.97, 37.98], [-3.22, 0.03, 36.88], [-2.02, 1.75, 36.27], [-3.22, 0.02, 34.55], [-2.02, 1.74, 33.94], [-1.14, -0.2, 32.84], [-2.0, 1.72, 31.46], [-13.99, -2.43, 30.32], [-3.23, -0.01, 29.76], [-4.04, 1.95, 28.11], [-3.24, -0.01, 27.47], [-2.03, 1.65, 26.3], [-9.5, 0.79, 44.52], [-8.28, 2.48, 43.38], [-7.41, 0.55, 42.76], [-8.28, 2.47, 41.07], [-4.44, -1.66, 40.46], [-9.49, 0.77, 39.34], [-7.73, -3.15, 37.98], [-9.49, 0.76, 36.88], [-8.28, 2.48, 36.27], [-9.49, 0.75, 34.55], [-8.28, 2.47, 33.94], [-7.4, 0.53, 32.84], [-8.29, 2.44, 31.47], [-4.45, -1.7, 30.36], [-9.53, 0.7, 29.75], [-7.56, -3.18, 27.99], [-9.54, 0.62, 27.5], [-7.24, 2.03, 25.49], [-6.53, -1.4, 44.52], [-5.32, 0.29, 43.38], [-4.44, -1.64, 42.76], [-5.31, 0.27, 41.07], [-4.11, 2.0, 40.46], [-6.52, -1.42, 39.34], [-7.4, 0.51, 37.98], [-6.52, -1.44, 36.88], [-5.32, 0.29, 36.27], [-6.52, -1.44, 34.55], [-5.31, 0.28, 33.94], [-4.44, -1.67, 32.84], [-5.3, 0.25, 31.48], [-4.07, 1.96, 30.38], [-6.55, -1.4, 29.78], [-7.43, 0.57, 28.09], [-6.55, -1.31, 27.4], [-5.26, 0.32, 26.46], [-9.83, -2.87, 44.52], [-8.61, -1.18, 43.38], [-7.74, -3.11, 42.76], [-8.61, -1.19, 41.07], [-7.41, 0.53, 40.46], [-9.82, -2.88, 39.34], [-10.7, -0.95, 37.98], [-9.82, -2.9, 36.88], [-8.61, -1.18, 36.27], [-9.82, -2.91, 34.55], [-8.61, -1.18, 33.94], [-7.73, -3.13, 32.84], [-8.63, -1.21, 31.48], [-7.41, 0.5, 30.39], [-9.75, -2.93, 29.75], [-10.77, -1.14, 28.05], [-9.66, -2.95, 27.42], [-8.65, -1.14, 26.46]], "largest_force_eV_per_A": 0.06}, "notes_on_the_results": {"warnings": ["In the slab of YOF, the elements' potentials have shifted from the bulk's by amounts that differ by 0.35 eV, and their mean places its edges.", "The joined cell has rearranged, moving an atom of F in YOF by 2.4 Å, and another search could end elsewhere.", "The crystals have begun to react or mix, and the values include that. These atoms have lost at least half of their shortest bonds to their own crystal, and are bonded to the other: 2 F of YOF (from Y to Al)."]}, "run_times": ["structure search with the learned potential PET-MAD and D3 (240 atoms): 543 s on 16 vCPUs (AMD EPYC).", "r²SCAN+rVV10 potentials and edges of a bulk crystal in our DFT code, 2 runs (6 to 8 atoms): 6 to 11 s each on 16 vCPUs (AMD EPYC).", "HSE06 band edges of a bulk crystal in our DFT code, 2 runs (6 to 8 atoms): 9 to 15 s each on 16 vCPUs (AMD EPYC).", "r²SCAN+rVV10 relaxation of a slab in our DFT code, 5 runs (96 to 240 atoms): 126 to 3,056 s each on 16 vCPUs (AMD EPYC, Intel Xeon).", "r²SCAN+rVV10 single point of a slab in our DFT code, 5 runs (96 to 240 atoms): 50 to 740 s each on 16 vCPUs (AMD EPYC, Intel Xeon)."]}